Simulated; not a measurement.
{"series": "Thermal ALD from Ru(dmbd)(CO)3 and CH3OH", "what_changes": "the film or its face", "about": "These values are gathered from the members' own records, and the series may have further members that aren't given here. A pair of members is compared in the methods that have both. The methods disagree on it if two put it in opposite orders, each by more than any stated margin, and it's otherwise too close to tell if one is within that margin. Signs are counted likewise. A percentage is null where the mean size is within the margin. Agreement between methods doesn't show that they're right.", "quantities": [{"quantity": "the lowest temperature at which one dose of the precursor by itself leaves a C atom a nm² in broken ligands, in K", "methods_and_checks": ["Our own mean-field simulations of thermal ALD on one face of the film, every 25 °C from 50 to 650 °C, with rate constants from plane-wave DFT: rev-vdW-DF2's structures and vibrations, and each functional's single points. Doses are 10 Pa of the precursor for 2 s and 100 Pa of each co-reactant for 10 s. optB88-vdW is close kin to rev-vdW-DF2, and RPBE has no dispersion, which can give a molecule a false barrier to landing. The model has only the film's own surface and buries free carbon only where a quantity says so, so it can miss the decomposition that ends a real window. It assumes that by-products never return, so that an uphill cycle can run, that a dose of Si or B limits itself, and that just one layer of a compound film can react in a cycle, and mixes freely. It also assumes that H and a co-reactant's own species don't crowd the precursor's, though in DFT's layers they do. Many windows rest on that, so a note gives rev-vdW-DF2's value with shared crowding where it differs. Each cycle has its own list of steps, whose choice can change a carbon-bearing precursor's growth hundreds of times, and decide whether there is any. A full layer can jam, since a step's products need their whole size in it, which can give a false lack of growth. Growth can be very sensitive to those sizes: making one residue 7% smaller cut one cycle's a hundredfold, and giving fragments that differ only in H their own sizes, in place of one, moved some onsets by over 200 K, in several functionals alike. Growth counts as the film's where it's near its composition, the precursor doesn't go on depositing with its residues, and no one foreign solid stays favoured, with over one atom a nm² of its foreign elements on the face, through all the doses (in unlimited growth, the precursor's) of the last cycle, or of most of the last ones where they swing. One usually is after some dose, so a real film may be impure. Growth doesn't count as self-limited where a longer dose of the precursor, or of a co-reactant with Al or Zn, was found to raise the deposit steeply, to several layers. All four functionals put every checked deposition from a halide, a carbonyl or RuO4 too far uphill, by about half of its enthalpy's mean size, so a lack of growth, or etching, may be false even where they agree. This model missed our pass mark against published processes (70% of each outcome right, and temperatures within 50 K, better than guessing their median and 75% in order). So did an earlier version, whose cases guided its changes. It ran at its own doses, on flat faces, and is fitted to no case, but wasn't built blind to any. Growth counted, self-limited or not, at any temperature that the paper tried, unless one foreign solid stayed favoured. The figures are rev-vdW-DF2's. Its new cases are too few for a pass. Of 6 processes that grew the metal, it grew it in 3, but all of those are just old cases with one more dose. In 6 that grew an oxide or a nitride, it grew no metal, but nothing else either. For 7 precursors, its temperatures of decomposition were a mean 219 K from the published ones (42% of the absolute temperature; +162 K with its sign), or 120 K (23%; +40 K) if their carbon can become graphite, against 85 K for guessing their median. Many of the published ones are only upper bounds, and one is disputed. On the old cases, which are no test of the changes, it grew the metal in 19 of the 24 that did (RPBE in 4, and rev-vdW-DF2 in 2 if every adsorbate crowds every other), and wrongly in 3 of the 11 that didn't. It was off by 78 K (16%; +58 K) in 18 lowest reported temperatures of growth, against 47 K for guessing, and by 267 K (50%; +255 K) in 8 of decomposition, or 126 K (24%; +37 K) with graphite, against 86 K. Temperatures outside 50 to 650 °C count as those ends, and without graphite 9 of the 15 precursors didn't decompose below 650 °C. Most of the processes that grew the metal burn the ligands of Ru, Rh or Ir, and none confirms the model's growth from a chloride, or of a silicide or an aluminide. The model also missed our pass mark on published processes for Co, Cu, Ni, Pt, W and four nitrides, with no silicide or aluminide among them. They were listed beforehand, but the model was then changed after runs on closely related cycles, and a few weren't calculated. In rev-vdW-DF2 it grew the metal in 13 of 15 that did (7 if every adsorbate crowds every other, and 4 in RPBE), though two of those were only a Cu precursor's own decomposition. The count stayed at 13 until more of nitrogen's steps were added, which made it 14, but that came after these results had been seen, so the gain is no test. It grew the metal in just 2 of 12 more that had been set aside as poorer tests. It grew a conducting nitride in 2 of 10 that did, and only from 450 °C. Of 28 that gave an oxide, another nitride or nothing, it wrongly grew the conductor in 11 (4 with that crowding), and nothing in 14. With O₂ or O₃ as the only co-reactant, all 12 processes of Co, Cu, Ni and W really gave oxides, but it gave the metal in 7. It was off by a mean 122 K (23% of the absolute temperature; +89 K with its sign) in 11 lowest reported temperatures of growth, most of all on the nitrides, against 79 K for guessing their median. In 11 temperatures of decomposition, many only bounds and none on Cu or Ni, it was off by 264 K (51%; +264 K), or 135 K (26%; +84 K) with graphite, against 66 K. Those figures count as 650 °C the 2 that didn't grow below that, and the 7 that didn't decompose (1 with graphite)."], "members": [{"member": "Ru(0001)", "note": "Perhaps lower in rev-vdW-DF2, r²SCAN+rVV10, optB88-vdW and RPBE. The precursor's carbon has no sink in the model's main runs, so any that stays shuts the face, and limits the growth by assumption. A lack of deposition by the precursor alone, or a window's upper end, is therefore no sign that it's stable. In the other limit, if its carbon can also become graphite with no barrier, which may be too easy, the precursor alone first goes on depositing at 275 °C in rev-vdW-DF2. Only bare C atoms and chains become graphite, so any other fragments can jam the face, and delay that by over 100 K.", "rev-vdW-DF2": 323.0, "r²SCAN+rVV10": 323.0, "optB88-vdW": 323.0, "RPBE": 323.0}, {"member": "Ru(10-11)", "note": "Perhaps lower in rev-vdW-DF2, r²SCAN+rVV10, optB88-vdW and RPBE. As the precursor lands, a ligand already lets go of much of its hold on the metal, so its binding includes that, and its first barriers aren't those of the whole molecule. Whether a search finds such a form is partly chance, and can make similar precursors' binding differ by over 2 eV. The precursor's carbon has no sink in the model's main runs, so any that stays shuts the face, and limits the growth by assumption. A lack of deposition by the precursor alone, or a window's upper end, is therefore no sign that it's stable. In the other limit, if its carbon can also become graphite with no barrier, which may be too easy, the precursor alone first goes on depositing at 275 °C in rev-vdW-DF2. Only bare C atoms and chains become graphite, so any other fragments can jam the face, and delay that by over 100 K.", "rev-vdW-DF2": 323.0, "r²SCAN+rVV10": 323.0, "optB88-vdW": 323.0, "RPBE": 323.0}, {"member": "Ru(10-15)", "note": "Perhaps lower in rev-vdW-DF2, r²SCAN+rVV10, optB88-vdW and RPBE. In the model all sites are alike, and each fragment and top has the best place that was found, so on this face every site can act as the step's edge, and the terraces have no paths of their own. As the precursor lands, a ligand already lets go of much of its hold on the metal, so its binding includes that, and its first barriers aren't those of the whole molecule. Whether a search finds such a form is partly chance, and can make similar precursors' binding differ by over 2 eV. The precursor's carbon has no sink in the model's main runs, so any that stays shuts the face, and limits the growth by assumption. A lack of deposition by the precursor alone, or a window's upper end, is therefore no sign that it's stable. In the other limit, if its carbon can also become graphite with no barrier, which may be too easy, the precursor alone first goes on depositing at 200 °C in rev-vdW-DF2. Only bare C atoms and chains become graphite, so any other fragments can jam the face, and delay that by over 100 K.", "rev-vdW-DF2": 323.0, "r²SCAN+rVV10": 323.0, "optB88-vdW": 323.0, "RPBE": 323.0}], "agreement": {"margin": 25.0, "all methods but RPBE": {"on_each_member's_sign": {"agree": 3, "disagree": 0}, "on_each_pair's_order": {"agree": 0, "disagree": 0, "too_close_to_tell": 3}}, "all methods": {"on_each_member's_sign": {"agree": 3, "disagree": 0}, "on_each_pair's_order": {"agree": 0, "disagree": 0, "too_close_to_tell": 3}}, "r²SCAN+rVV10 against rev-vdW-DF2": {"on_each_member's_sign": {"agree": 3, "disagree": 0}, "on_each_pair's_order": {"agree": 0, "disagree": 0, "too_close_to_tell": 3}, "mean_difference": 0.0, "mean_absolute_difference_as_percent_of_the_mean_size": 0.0, "mean_absolute_difference_in_changes_between_members_as_percent_of_their_mean_size": null}, "optB88-vdW against rev-vdW-DF2": {"on_each_member's_sign": {"agree": 3, "disagree": 0}, "on_each_pair's_order": {"agree": 0, "disagree": 0, "too_close_to_tell": 3}, "mean_difference": 0.0, "mean_absolute_difference_as_percent_of_the_mean_size": 0.0, "mean_absolute_difference_in_changes_between_members_as_percent_of_their_mean_size": null}, "RPBE against rev-vdW-DF2": {"on_each_member's_sign": {"agree": 3, "disagree": 0}, "on_each_pair's_order": {"agree": 0, "disagree": 0, "too_close_to_tell": 3}, "mean_difference": 0.0, "mean_absolute_difference_as_percent_of_the_mean_size": 0.0, "mean_absolute_difference_in_changes_between_members_as_percent_of_their_mean_size": null}}}, {"quantity": "the lowest temperature at which the precursor by itself goes on depositing if its carbon can also become graphite with no barrier, in K", "methods_and_checks": ["Our own mean-field simulations of thermal ALD on one face of the film, every 25 °C from 50 to 650 °C, with rate constants from plane-wave DFT: rev-vdW-DF2's structures and vibrations, and each functional's single points. Doses are 10 Pa of the precursor for 2 s and 100 Pa of each co-reactant for 10 s. optB88-vdW is close kin to rev-vdW-DF2, and RPBE has no dispersion, which can give a molecule a false barrier to landing. The model has only the film's own surface and buries free carbon only where a quantity says so, so it can miss the decomposition that ends a real window. It assumes that by-products never return, so that an uphill cycle can run, that a dose of Si or B limits itself, and that just one layer of a compound film can react in a cycle, and mixes freely. It also assumes that H and a co-reactant's own species don't crowd the precursor's, though in DFT's layers they do. Many windows rest on that, so a note gives rev-vdW-DF2's value with shared crowding where it differs. Each cycle has its own list of steps, whose choice can change a carbon-bearing precursor's growth hundreds of times, and decide whether there is any. A full layer can jam, since a step's products need their whole size in it, which can give a false lack of growth. Growth can be very sensitive to those sizes: making one residue 7% smaller cut one cycle's a hundredfold, and giving fragments that differ only in H their own sizes, in place of one, moved some onsets by over 200 K, in several functionals alike. Growth counts as the film's where it's near its composition, the precursor doesn't go on depositing with its residues, and no one foreign solid stays favoured, with over one atom a nm² of its foreign elements on the face, through all the doses (in unlimited growth, the precursor's) of the last cycle, or of most of the last ones where they swing. One usually is after some dose, so a real film may be impure. Growth doesn't count as self-limited where a longer dose of the precursor, or of a co-reactant with Al or Zn, was found to raise the deposit steeply, to several layers. All four functionals put every checked deposition from a halide, a carbonyl or RuO4 too far uphill, by about half of its enthalpy's mean size, so a lack of growth, or etching, may be false even where they agree. This model missed our pass mark against published processes (70% of each outcome right, and temperatures within 50 K, better than guessing their median and 75% in order). So did an earlier version, whose cases guided its changes. It ran at its own doses, on flat faces, and is fitted to no case, but wasn't built blind to any. Growth counted, self-limited or not, at any temperature that the paper tried, unless one foreign solid stayed favoured. The figures are rev-vdW-DF2's. Its new cases are too few for a pass. Of 6 processes that grew the metal, it grew it in 3, but all of those are just old cases with one more dose. In 6 that grew an oxide or a nitride, it grew no metal, but nothing else either. For 7 precursors, its temperatures of decomposition were a mean 219 K from the published ones (42% of the absolute temperature; +162 K with its sign), or 120 K (23%; +40 K) if their carbon can become graphite, against 85 K for guessing their median. Many of the published ones are only upper bounds, and one is disputed. On the old cases, which are no test of the changes, it grew the metal in 19 of the 24 that did (RPBE in 4, and rev-vdW-DF2 in 2 if every adsorbate crowds every other), and wrongly in 3 of the 11 that didn't. It was off by 78 K (16%; +58 K) in 18 lowest reported temperatures of growth, against 47 K for guessing, and by 267 K (50%; +255 K) in 8 of decomposition, or 126 K (24%; +37 K) with graphite, against 86 K. Temperatures outside 50 to 650 °C count as those ends, and without graphite 9 of the 15 precursors didn't decompose below 650 °C. Most of the processes that grew the metal burn the ligands of Ru, Rh or Ir, and none confirms the model's growth from a chloride, or of a silicide or an aluminide. The model also missed our pass mark on published processes for Co, Cu, Ni, Pt, W and four nitrides, with no silicide or aluminide among them. They were listed beforehand, but the model was then changed after runs on closely related cycles, and a few weren't calculated. In rev-vdW-DF2 it grew the metal in 13 of 15 that did (7 if every adsorbate crowds every other, and 4 in RPBE), though two of those were only a Cu precursor's own decomposition. The count stayed at 13 until more of nitrogen's steps were added, which made it 14, but that came after these results had been seen, so the gain is no test. It grew the metal in just 2 of 12 more that had been set aside as poorer tests. It grew a conducting nitride in 2 of 10 that did, and only from 450 °C. Of 28 that gave an oxide, another nitride or nothing, it wrongly grew the conductor in 11 (4 with that crowding), and nothing in 14. With O₂ or O₃ as the only co-reactant, all 12 processes of Co, Cu, Ni and W really gave oxides, but it gave the metal in 7. It was off by a mean 122 K (23% of the absolute temperature; +89 K with its sign) in 11 lowest reported temperatures of growth, most of all on the nitrides, against 79 K for guessing their median. In 11 temperatures of decomposition, many only bounds and none on Cu or Ni, it was off by 264 K (51%; +264 K), or 135 K (26%; +84 K) with graphite, against 66 K. Those figures count as 650 °C the 2 that didn't grow below that, and the 7 that didn't decompose (1 with graphite)."], "members": [{"member": "Ru(0001)", "note": "With shared crowding, 573 K. The precursor's carbon has no sink in the model's main runs, so any that stays shuts the face, and limits the growth by assumption. A lack of deposition by the precursor alone, or a window's upper end, is therefore no sign that it's stable. In the other limit, if its carbon can also become graphite with no barrier, which may be too easy, the precursor alone first goes on depositing at 275 °C in rev-vdW-DF2. Only bare C atoms and chains become graphite, so any other fragments can jam the face, and delay that by over 100 K.", "rev-vdW-DF2": 548.0, "r²SCAN+rVV10": 548.0, "optB88-vdW": 548.0, "RPBE": 473.0}, {"member": "Ru(10-11)", "note": "As the precursor lands, a ligand already lets go of much of its hold on the metal, so its binding includes that, and its first barriers aren't those of the whole molecule. Whether a search finds such a form is partly chance, and can make similar precursors' binding differ by over 2 eV. The precursor's carbon has no sink in the model's main runs, so any that stays shuts the face, and limits the growth by assumption. A lack of deposition by the precursor alone, or a window's upper end, is therefore no sign that it's stable. In the other limit, if its carbon can also become graphite with no barrier, which may be too easy, the precursor alone first goes on depositing at 275 °C in rev-vdW-DF2. Only bare C atoms and chains become graphite, so any other fragments can jam the face, and delay that by over 100 K.", "rev-vdW-DF2": 548.0, "r²SCAN+rVV10": 548.0, "optB88-vdW": 573.0, "RPBE": 473.0}, {"member": "Ru(10-15)", "note": "With shared crowding, 448 K. In the model all sites are alike, and each fragment and top has the best place that was found, so on this face every site can act as the step's edge, and the terraces have no paths of their own. As the precursor lands, a ligand already lets go of much of its hold on the metal, so its binding includes that, and its first barriers aren't those of the whole molecule. Whether a search finds such a form is partly chance, and can make similar precursors' binding differ by over 2 eV. The precursor's carbon has no sink in the model's main runs, so any that stays shuts the face, and limits the growth by assumption. A lack of deposition by the precursor alone, or a window's upper end, is therefore no sign that it's stable. In the other limit, if its carbon can also become graphite with no barrier, which may be too easy, the precursor alone first goes on depositing at 200 °C in rev-vdW-DF2. Only bare C atoms and chains become graphite, so any other fragments can jam the face, and delay that by over 100 K.", "rev-vdW-DF2": 473.0, "r²SCAN+rVV10": 498.0, "optB88-vdW": 473.0, "RPBE": 473.0}], "agreement": {"margin": 25.0, "all methods but RPBE": {"on_each_member's_sign": {"agree": 3, "disagree": 0}, "on_each_pair's_order": {"agree": 2, "disagree": 0, "too_close_to_tell": 1}}, "all methods": {"on_each_member's_sign": {"agree": 3, "disagree": 0}, "on_each_pair's_order": {"agree": 0, "disagree": 0, "too_close_to_tell": 3}}, "r²SCAN+rVV10 against rev-vdW-DF2": {"on_each_member's_sign": {"agree": 3, "disagree": 0}, "on_each_pair's_order": {"agree": 2, "disagree": 0, "too_close_to_tell": 1}, "mean_difference": 8.33, "mean_absolute_difference_as_percent_of_the_mean_size": 1.6, "mean_absolute_difference_in_changes_between_members_as_percent_of_their_mean_size": 33.3}, "optB88-vdW against rev-vdW-DF2": {"on_each_member's_sign": {"agree": 3, "disagree": 0}, "on_each_pair's_order": {"agree": 2, "disagree": 0, "too_close_to_tell": 1}, "mean_difference": 8.33, "mean_absolute_difference_as_percent_of_the_mean_size": 1.6, "mean_absolute_difference_in_changes_between_members_as_percent_of_their_mean_size": 33.3}, "RPBE against rev-vdW-DF2": {"on_each_member's_sign": {"agree": 3, "disagree": 0}, "on_each_pair's_order": {"agree": 0, "disagree": 0, "too_close_to_tell": 3}, "mean_difference": -50.0, "mean_absolute_difference_as_percent_of_the_mean_size": 9.6, "mean_absolute_difference_in_changes_between_members_as_percent_of_their_mean_size": 100.0}}}, {"quantity": "the width of the film's window of self-limited growth up to 400 °C, in K (25 for each temperature in it)", "methods_and_checks": ["Our own mean-field simulations of thermal ALD on one face of the film, every 25 °C from 50 to 650 °C, with rate constants from plane-wave DFT: rev-vdW-DF2's structures and vibrations, and each functional's single points. Doses are 10 Pa of the precursor for 2 s and 100 Pa of each co-reactant for 10 s. optB88-vdW is close kin to rev-vdW-DF2, and RPBE has no dispersion, which can give a molecule a false barrier to landing. The model has only the film's own surface and buries free carbon only where a quantity says so, so it can miss the decomposition that ends a real window. It assumes that by-products never return, so that an uphill cycle can run, that a dose of Si or B limits itself, and that just one layer of a compound film can react in a cycle, and mixes freely. It also assumes that H and a co-reactant's own species don't crowd the precursor's, though in DFT's layers they do. Many windows rest on that, so a note gives rev-vdW-DF2's value with shared crowding where it differs. Each cycle has its own list of steps, whose choice can change a carbon-bearing precursor's growth hundreds of times, and decide whether there is any. A full layer can jam, since a step's products need their whole size in it, which can give a false lack of growth. Growth can be very sensitive to those sizes: making one residue 7% smaller cut one cycle's a hundredfold, and giving fragments that differ only in H their own sizes, in place of one, moved some onsets by over 200 K, in several functionals alike. Growth counts as the film's where it's near its composition, the precursor doesn't go on depositing with its residues, and no one foreign solid stays favoured, with over one atom a nm² of its foreign elements on the face, through all the doses (in unlimited growth, the precursor's) of the last cycle, or of most of the last ones where they swing. One usually is after some dose, so a real film may be impure. Growth doesn't count as self-limited where a longer dose of the precursor, or of a co-reactant with Al or Zn, was found to raise the deposit steeply, to several layers. All four functionals put every checked deposition from a halide, a carbonyl or RuO4 too far uphill, by about half of its enthalpy's mean size, so a lack of growth, or etching, may be false even where they agree. This model missed our pass mark against published processes (70% of each outcome right, and temperatures within 50 K, better than guessing their median and 75% in order). So did an earlier version, whose cases guided its changes. It ran at its own doses, on flat faces, and is fitted to no case, but wasn't built blind to any. Growth counted, self-limited or not, at any temperature that the paper tried, unless one foreign solid stayed favoured. The figures are rev-vdW-DF2's. Its new cases are too few for a pass. Of 6 processes that grew the metal, it grew it in 3, but all of those are just old cases with one more dose. In 6 that grew an oxide or a nitride, it grew no metal, but nothing else either. For 7 precursors, its temperatures of decomposition were a mean 219 K from the published ones (42% of the absolute temperature; +162 K with its sign), or 120 K (23%; +40 K) if their carbon can become graphite, against 85 K for guessing their median. Many of the published ones are only upper bounds, and one is disputed. On the old cases, which are no test of the changes, it grew the metal in 19 of the 24 that did (RPBE in 4, and rev-vdW-DF2 in 2 if every adsorbate crowds every other), and wrongly in 3 of the 11 that didn't. It was off by 78 K (16%; +58 K) in 18 lowest reported temperatures of growth, against 47 K for guessing, and by 267 K (50%; +255 K) in 8 of decomposition, or 126 K (24%; +37 K) with graphite, against 86 K. Temperatures outside 50 to 650 °C count as those ends, and without graphite 9 of the 15 precursors didn't decompose below 650 °C. Most of the processes that grew the metal burn the ligands of Ru, Rh or Ir, and none confirms the model's growth from a chloride, or of a silicide or an aluminide. The model also missed our pass mark on published processes for Co, Cu, Ni, Pt, W and four nitrides, with no silicide or aluminide among them. They were listed beforehand, but the model was then changed after runs on closely related cycles, and a few weren't calculated. In rev-vdW-DF2 it grew the metal in 13 of 15 that did (7 if every adsorbate crowds every other, and 4 in RPBE), though two of those were only a Cu precursor's own decomposition. The count stayed at 13 until more of nitrogen's steps were added, which made it 14, but that came after these results had been seen, so the gain is no test. It grew the metal in just 2 of 12 more that had been set aside as poorer tests. It grew a conducting nitride in 2 of 10 that did, and only from 450 °C. Of 28 that gave an oxide, another nitride or nothing, it wrongly grew the conductor in 11 (4 with that crowding), and nothing in 14. With O₂ or O₃ as the only co-reactant, all 12 processes of Co, Cu, Ni and W really gave oxides, but it gave the metal in 7. It was off by a mean 122 K (23% of the absolute temperature; +89 K with its sign) in 11 lowest reported temperatures of growth, most of all on the nitrides, against 79 K for guessing their median. In 11 temperatures of decomposition, many only bounds and none on Cu or Ni, it was off by 264 K (51%; +264 K), or 135 K (26%; +84 K) with graphite, against 66 K. Those figures count as 650 °C the 2 that didn't grow below that, and the 7 that didn't decompose (1 with graphite)."], "members": [{"member": "Ru(0001)", "note": "The precursor's carbon has no sink in the model's main runs, so any that stays shuts the face, and limits the growth by assumption. A lack of deposition by the precursor alone, or a window's upper end, is therefore no sign that it's stable. In the other limit, if its carbon can also become graphite with no barrier, which may be too easy, the precursor alone first goes on depositing at 275 °C in rev-vdW-DF2. Only bare C atoms and chains become graphite, so any other fragments can jam the face, and delay that by over 100 K. Growth counts as self-limited at 650 °C in rev-vdW-DF2, though it's unlimited at a lower temperature. Only thresholds tell the two apart, so it may still rise in step with the dose.", "rev-vdW-DF2": 0.0, "r²SCAN+rVV10": 0.0, "optB88-vdW": 0.0, "RPBE": 0.0}, {"member": "Ru(10-11)", "note": "As the precursor lands, a ligand already lets go of much of its hold on the metal, so its binding includes that, and its first barriers aren't those of the whole molecule. Whether a search finds such a form is partly chance, and can make similar precursors' binding differ by over 2 eV. The precursor's carbon has no sink in the model's main runs, so any that stays shuts the face, and limits the growth by assumption. A lack of deposition by the precursor alone, or a window's upper end, is therefore no sign that it's stable. In the other limit, if its carbon can also become graphite with no barrier, which may be too easy, the precursor alone first goes on depositing at 275 °C in rev-vdW-DF2. Only bare C atoms and chains become graphite, so any other fragments can jam the face, and delay that by over 100 K.", "rev-vdW-DF2": 0.0, "r²SCAN+rVV10": 0.0, "optB88-vdW": 0.0, "RPBE": 0.0}, {"member": "Ru(10-15)", "note": "In the model all sites are alike, and each fragment and top has the best place that was found, so on this face every site can act as the step's edge, and the terraces have no paths of their own. As the precursor lands, a ligand already lets go of much of its hold on the metal, so its binding includes that, and its first barriers aren't those of the whole molecule. Whether a search finds such a form is partly chance, and can make similar precursors' binding differ by over 2 eV. The precursor's carbon has no sink in the model's main runs, so any that stays shuts the face, and limits the growth by assumption. A lack of deposition by the precursor alone, or a window's upper end, is therefore no sign that it's stable. In the other limit, if its carbon can also become graphite with no barrier, which may be too easy, the precursor alone first goes on depositing at 200 °C in rev-vdW-DF2. Only bare C atoms and chains become graphite, so any other fragments can jam the face, and delay that by over 100 K.", "rev-vdW-DF2": 0.0, "r²SCAN+rVV10": 0.0, "optB88-vdW": 0.0, "RPBE": 0.0}], "agreement": {"margin": 25.0, "all methods but RPBE": {"on_each_member's_sign": {"agree": 0, "disagree": 0, "too_close_to_tell": 3}, "on_each_pair's_order": {"agree": 0, "disagree": 0, "too_close_to_tell": 3}}, "all methods": {"on_each_member's_sign": {"agree": 0, "disagree": 0, "too_close_to_tell": 3}, "on_each_pair's_order": {"agree": 0, "disagree": 0, "too_close_to_tell": 3}}, "r²SCAN+rVV10 against rev-vdW-DF2": {"on_each_member's_sign": {"agree": 0, "disagree": 0, "too_close_to_tell": 3}, "on_each_pair's_order": {"agree": 0, "disagree": 0, "too_close_to_tell": 3}, "mean_difference": 0.0, "mean_absolute_difference_as_percent_of_the_mean_size": null, "mean_absolute_difference_in_changes_between_members_as_percent_of_their_mean_size": null}, "optB88-vdW against rev-vdW-DF2": {"on_each_member's_sign": {"agree": 0, "disagree": 0, "too_close_to_tell": 3}, "on_each_pair's_order": {"agree": 0, "disagree": 0, "too_close_to_tell": 3}, "mean_difference": 0.0, "mean_absolute_difference_as_percent_of_the_mean_size": null, "mean_absolute_difference_in_changes_between_members_as_percent_of_their_mean_size": null}, "RPBE against rev-vdW-DF2": {"on_each_member's_sign": {"agree": 0, "disagree": 0, "too_close_to_tell": 3}, "on_each_pair's_order": {"agree": 0, "disagree": 0, "too_close_to_tell": 3}, "mean_difference": 0.0, "mean_absolute_difference_as_percent_of_the_mean_size": null, "mean_absolute_difference_in_changes_between_members_as_percent_of_their_mean_size": null}}}]}